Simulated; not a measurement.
{"series": "Pairs of Sc on a site of Al with a defect on a site of Al in wurtzite AlN, at the charge -1", "what_changes": "the partner", "about": "These values are gathered from the members' own records, and the series may have further members that aren't given here. A pair of members is compared in the methods that have both. The methods disagree on it if two put it in opposite orders, each by more than any stated margin, and it's otherwise too close to tell if one is within that margin. Signs are counted likewise. A percentage is null where the mean size is within the margin. Agreement between methods doesn't show that they're right.", "quantities": [{"quantity": "the relaxation volume with the Fermi level tied to the valence band's edge, in Å³", "methods_and_checks": ["Plane-wave PAW DFT, from supercells' stresses, with each method on its own lattice. Against measurements, and as a share of their mean size, HSE06 missed the volumes of 12 dopants in Si, Ge, GaAs and diamond by 20% on average, the pressure shifts of 16 levels in Si, Ge, GaAs and InP by 19%, and the traceless dipoles of 6 defects in Si and diamond by 26%, with every clear sign right. Most of those levels' shifts are largely the band's own. No other host was checked, and so no oxide or nitride."], "members": [{"member": "B on a site of Al", "HSE06": -1.4, "DD-r²SCAN": -1.2, "r²SCAN": -1.2}, {"member": "Ge on a site of Al", "HSE06": 14.6, "DD-r²SCAN": 14.6, "r²SCAN": 14.8}, {"member": "Hf on a site of Al", "HSE06": 17.0, "DD-r²SCAN": 17.2, "r²SCAN": 17.0}, {"member": "Sc on a site of Al", "HSE06": 16.5, "DD-r²SCAN": 16.6, "r²SCAN": 16.5}, {"member": "Si on a site of Al", "HSE06": 8.6, "DD-r²SCAN": 8.8, "r²SCAN": 8.8}, {"member": "Ti on a site of Al", "HSE06": 13.4, "DD-r²SCAN": 13.8, "r²SCAN": 13.1}, {"member": "Y on a site of Al", "HSE06": 22.1, "DD-r²SCAN": 22.2, "r²SCAN": 22.2, "HSEsol": 21.3}, {"member": "Zr on a site of Al", "HSE06": 17.3, "DD-r²SCAN": 17.7, "r²SCAN": 17.6}, {"member": "a vacancy of Al", "HSE06": 10.1, "DD-r²SCAN": 10.3, "r²SCAN": 9.5}], "agreement": {"margin": 0.7, "all methods": {"on_each_member's_sign": {"agree": 9, "disagree": 0}, "on_each_pair's_order": {"agree": 33, "disagree": 0, "too_close_to_tell": 3}}, "DD-r²SCAN against HSE06": {"on_each_member's_sign": {"agree": 9, "disagree": 0}, "on_each_pair's_order": {"agree": 34, "disagree": 0, "too_close_to_tell": 2}, "mean_difference": 0.2, "mean_absolute_difference_as_percent_of_the_mean_size": 1.5, "mean_absolute_difference_in_changes_between_members_as_percent_of_their_mean_size": 2.0}, "r²SCAN against HSE06": {"on_each_member's_sign": {"agree": 9, "disagree": 0}, "on_each_pair's_order": {"agree": 33, "disagree": 0, "too_close_to_tell": 3}, "mean_difference": 0.0111, "mean_absolute_difference_as_percent_of_the_mean_size": 1.6, "mean_absolute_difference_in_changes_between_members_as_percent_of_their_mean_size": 4.2}}}]}